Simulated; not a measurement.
{"title": "Ordered monolayers of R–SH (R = butyl) on bare wurtzite ZnO(10-10)", "method": "Plane-wave PAW DFT in VASP 6.6.1, at 0 K with no vibrations. rev-vdW-DF2 relaxed the structures, and r²SCAN+rVV10, optB88-vdW and BEEF-vdW are single points on those. The three vdW-DFs use VASP's recommended PAW datasets at 500 eV, and r²SCAN+rVV10 harder ones at 600 eV. The single points have real-space projectors, a dipole correction and on a metal a finer mesh of k-points than the relaxations. Smearing is Gaussian, of 0.15 eV on a metal and otherwise 0.03, and energies are extrapolated to none. At each density, rigid molecules with extended chains were packed from random starts, the learned potential PET-MAD-S with D3 relaxed and varied the best of those, and DFT relaxed the lowest few. The free molecule is the lowest of up to four conformers, with its chain extended. A second search on the potential began from the lowest arrangements of the heads and their protons that it had found with ethyl tails. Where a layer seemed to lie too high it had a further start, which was built from a like layer with another tail or on a like face, or came from a longer search on the potential.", "known_errors": "This kind of calculation missed our marks against measured monolayers, each of which was compared at its measured density, or else at the one with the lowest energy per molecule. For 33 layers the change of work function was off by 0.5 to 0.6 eV (69 to 87%, by the functional), mostly too negative, which is about as poor as guessing one value. Only 8 of those were measured from a clean face, and there rev-vdW-DF2 was off by 0.4 eV (56%). The tilts of 22 were off by 23° (109%), mostly too large. The thicknesses of 13 were off by 18%, and the densities of 18 by 19%, both mostly too small. The energies are unchecked. A second, harder search of 55 random layers found a packing over 0.1 eV lower for 3 of them, by up to 0.3 eV (16%). It moved their changes of work function, which depend strongly on the packing, by about 0.14 eV (12%) on average, and by up to 1.6 eV. Finer k-points moved 16 layers' energies by at most 0.02 eV (0.3% on average). The layer is a perfect crystal with at most three molecules in its cell, on a flat face. So small a cell can space the heads unevenly, which overstates a layer's crowding. A real layer has disordered chains, domains and pinholes, and may rebuild the face, as thiolates do on Cu, Ag and Au by binding adatoms. The search started from the stated form of the head, with acidic protons free to move, so another form may be lower. No barrier to forming the layer, or to its falling apart, was calculated. The energies leave out the entropy that a gas loses on binding, and any solvent, so they don't by themselves say which density forms. ", "face": {"name": "bare wurtzite ZnO(10-10)", "made": "The slab was cut from the bulk crystal, with 4 bilayers, of which the lowest 2 are held. Its back is bare and relaxed. It keeps the lattice constants of r²SCAN+rVV10, and was relaxed again in each layer's own cell."}, "molecule": {"formula": "C₄H₁₀S", "smiles": "SCCCC", "R": "butyl"}, "equation": "R–SH → RS* + H*", "notation": "* marks what is on the face, and a negative energy is downhill from the clean face and the gas. The H* is on one of the face's anions. A tilt is from the face's normal, and the thickness runs from the clean face's highest atom to each molecule's highest, both other than H, and is averaged over the cell's molecules. The change of work function is that of the vacuum level over the face, against that under the slab. It leaves out band bending.", "layers": [{"molecules_per_nm²": 4.47, "area_per_molecule_Å²": 22.3, "molecules_in_the_cell": 3, "k_points": "2×3", "energy_of_the_equation_per_molecule_eV": {"rev-vdW-DF2": -2.01, "r²SCAN+rVV10": -2.17, "optB88-vdW": -2.2, "BEEF-vdW": -1.76}, "energy_per_area_in_rev-vdW-DF2_eV_per_nm²": -9.0, "change_of_work_function_eV": {"rev-vdW-DF2": -0.73, "r²SCAN+rVV10": -0.63, "optB88-vdW": -0.71, "BEEF-vdW": -0.58}, "tilt_of_each_tail_degrees": [33, 52, 21], "thickness_Å": 6.2, "gauche_bonds_within_the_cell's_tails": 0, "each_molecule's_bonds_to_the_face_Å": ["S–Zn 2.25", "S–Zn 2.27", "S–Zn 2.34, S–Zn 2.43"], "packings_relaxed_with_the_potential": 475, "DFT's_other_packings_above_it_eV_per_molecule": [0.0, 0.01]}, {"molecules_per_nm²": 3.98, "area_per_molecule_Å²": 25.1, "molecules_in_the_cell": 2, "k_points": "2×3", "energy_of_the_equation_per_molecule_eV": {"rev-vdW-DF2": -2.1, "r²SCAN+rVV10": -2.26, "optB88-vdW": -2.29, "BEEF-vdW": -1.85}, "energy_per_area_in_rev-vdW-DF2_eV_per_nm²": -8.4, "change_of_work_function_eV": {"rev-vdW-DF2": -0.7, "r²SCAN+rVV10": -0.6, "optB88-vdW": -0.69, "BEEF-vdW": -0.57}, "tilt_of_each_tail_degrees": [51, 36], "thickness_Å": 5.7, "gauche_bonds_within_the_cell's_tails": 0, "each_molecule's_bonds_to_the_face_Å": ["S–Zn 2.34, S–Zn 2.44", "S–Zn 2.27"], "packings_relaxed_with_the_potential": 374, "DFT's_other_packings_above_it_eV_per_molecule": [0.01, 0.07, 0.14]}, {"molecules_per_nm²": 2.98, "area_per_molecule_Å²": 33.5, "molecules_in_the_cell": 1, "k_points": "3×3", "energy_of_the_equation_per_molecule_eV": {"rev-vdW-DF2": -2.18, "r²SCAN+rVV10": -2.35, "optB88-vdW": -2.36, "BEEF-vdW": -1.96}, "energy_per_area_in_rev-vdW-DF2_eV_per_nm²": -6.5, "change_of_work_function_eV": {"rev-vdW-DF2": -1.32, "r²SCAN+rVV10": -1.27, "optB88-vdW": -1.31, "BEEF-vdW": -1.23}, "tilt_of_each_tail_degrees": [65], "thickness_Å": 4.4, "gauche_bonds_within_the_cell's_tails": 0, "each_molecule's_bonds_to_the_face_Å": ["S–Zn 2.36, S–Zn 2.46"], "packings_relaxed_with_the_potential": 179, "DFT's_other_packings_above_it_eV_per_molecule": [0.03, 0.09, 0.18]}], "between_the_densities": {"molecules_per_nm²_with_the_lowest_energy_per_molecule": {"rev-vdW-DF2": 2.98, "r²SCAN+rVV10": 2.98, "optB88-vdW": 2.98, "BEEF-vdW": 2.98}, "one_density_is_within_0.05_eV_of_the_lowest_in_every_method": true, "energy_of_each_added_molecule_eV": {"from 2.98 to 3.98 per nm²": {"rev-vdW-DF2": -1.9, "r²SCAN+rVV10": -2.0, "optB88-vdW": -2.1, "BEEF-vdW": -1.5}, "from 3.98 to 4.47 per nm²": {"rev-vdW-DF2": -1.3, "r²SCAN+rVV10": -1.4, "optB88-vdW": -1.4, "BEEF-vdW": -1.0}}, "note": "An added molecule's energy is a small difference between two layers, which magnifies their errors several times."}, "structure_of_one_layer": {"molecules_per_nm²": 4.47, "cell_Å": [[-9.677, 5.196, 0.0], [-3.226, -5.196, 0.0], [0.0, 0.0, 36.0]], "atoms_Å": ["Zn -11.30 0.16 1.34 held", "O -8.07 1.97 1.00 held", "Zn -9.68 2.58 1.82 held", "O -9.68 4.54 1.96 held", "Zn -9.68 5.18 3.88 held", "O -9.67 1.94 3.77 held", "Zn -8.06 2.56 4.68 held", "O -11.29 -0.67 4.76 held", "Zn -11.29 -0.02 6.65", "O -8.08 1.95 6.58", "Zn -9.66 2.52 7.63", "O -9.68 4.52 7.62", "Zn -9.66 5.17 9.46", "O -9.62 1.96 9.56", "Zn -7.93 2.41 10.54", "O -11.28 -0.72 10.43", "Zn -8.07 0.16 1.34 held", "O -4.84 1.97 1.00 held", "Zn -6.45 2.58 1.82 held", "O -9.68 -0.66 1.96 held", "Zn -9.68 -0.02 3.88 held", "O -6.45 1.94 3.77 held", "Zn -4.84 2.56 4.68 held", "O -8.06 -0.67 4.76 held", "Zn -8.05 -0.03 6.65", "O -4.82 1.94 6.57", "Zn -6.45 2.57 7.52", "O -9.68 -0.63 7.61", "Zn -9.55 -0.05 9.51", "O -6.43 1.87 9.32", "Zn -8.15 -2.65 10.54", "O -8.03 -0.72 10.45", "Zn -4.84 0.16 1.34 held", "O -4.84 -3.22 1.00 held", "Zn -6.45 -2.62 1.82 held", "O -6.46 -0.66 1.96 held", "Zn -6.45 -0.02 3.88 held", "O -6.45 -3.26 3.77 held", "Zn -4.84 -2.64 4.68 held", "O -4.84 -0.67 4.76 held", "Zn -4.85 -0.03 6.64", "O -4.85 -3.27 6.60", "Zn -6.47 -2.68 7.61", "O -6.43 -0.70 7.58", "Zn -6.53 -0.08 9.47", "O -6.50 -3.26 9.50", "Zn -4.88 -2.77 10.65", "O -4.82 -0.73 10.49", "Zn -1.62 0.16 1.34 held", "O -11.29 1.97 1.00 held", "Zn -3.23 -2.62 1.82 held", "O -3.23 -0.66 1.96 held", "Zn -3.23 -0.02 3.88 held", "O -3.22 -3.26 3.77 held", "Zn -11.29 2.56 4.68 held", "O -1.61 -0.67 4.76 held", "Zn -1.62 -0.05 6.65", "O -11.29 1.97 6.63", "Zn -3.25 -2.67 7.60", "O -3.23 -0.68 7.61", "Zn -3.25 -0.02 9.44", "O -3.28 -3.25 9.52", "Zn -1.62 -2.77 10.57", "O -1.61 -0.74 10.41", "S -1.79 -3.65 12.63", "C -0.40 -2.82 13.52", "C -0.89 -2.17 14.81", "C 0.21 -1.41 15.55", "C -0.29 -0.76 16.84", "H 0.05 -2.05 12.87", "H 0.39 -3.57 13.73", "H -1.72 -1.48 14.56", "H -1.33 -2.95 15.47", "H 1.04 -2.11 15.78", "H 0.62 -0.64 14.88", "H -1.10 -0.05 16.64", "H 0.52 -0.21 17.35", "H -0.68 -1.52 17.54", "S -5.77 -3.84 12.44", "C -5.03 -3.39 14.06", "C -5.05 -1.90 14.36", "C -4.68 -1.63 15.83", "C -4.80 -0.15 16.20", "H -4.00 -3.77 14.09", "H -5.63 -3.94 14.80", "H -4.35 -1.38 13.69", "H -6.06 -1.49 14.15", "H -5.34 -2.23 16.48", "H -3.65 -1.99 16.01", "H -4.17 0.47 15.53", "H -4.48 0.03 17.24", "H -5.83 0.20 16.09", "S -6.47 1.96 12.32", "C -6.32 3.50 13.32", "C -5.79 3.20 14.72", "C -5.65 4.47 15.56", "C -5.27 4.17 17.01", "H -7.32 3.97 13.38", "H -5.66 4.20 12.78", "H -6.48 2.49 15.22", "H -4.82 2.68 14.64", "H -4.89 5.13 15.09", "H -6.60 5.04 15.54", "H -6.05 3.57 17.50", "H -5.13 5.09 17.60", "H -4.33 3.60 17.07", "H -4.84 -0.32 11.38", "H -11.22 -0.25 11.32", "H -1.71 -0.29 11.31"]}, "run_times": ["rev-vdW-DF2 relaxation of a molecule in VASP, with the learned potential PET-MAD-S choosing the steps, 2 runs (15 atoms): 190 to 277 s each on 32 vCPUs (AMD EPYC).", "single points of a molecule in VASP, in rev-vdW-DF2, optB88-vdW, BEEF-vdW (15 atoms): 207 s on 32 vCPUs (Intel Xeon).", "single points of a molecule in VASP, in r²SCAN+rVV10 (15 atoms): 176 s on 32 vCPUs (Intel Xeon).", "search over packings with the learned potential PET-MAD-S and D3, 12 runs (66 to 109 atoms): 333 to 1,122 s each on 32 vCPUs (AMD EPYC, Intel Xeon).", "rev-vdW-DF2 relaxation in VASP, with the learned potential PET-MAD-S choosing the steps, 11 runs (64 to 109 atoms): 377 to 1,843 s each on 32 vCPUs (AMD EPYC, Intel Xeon).", "single points in VASP, in rev-vdW-DF2, optB88-vdW, BEEF-vdW, 3 runs (64 to 109 atoms): 914 to 1,526 s each on 32 vCPUs (AMD EPYC, Intel Xeon).", "single points in VASP, in r²SCAN+rVV10, 6 runs (32 to 109 atoms): 328 to 1,755 s each on 32 vCPUs (AMD EPYC, Intel Xeon).", "single points in VASP, in rev-vdW-DF2, with spin, 2 runs (78 to 109 atoms): 721 to 728 s each on 32 vCPUs (AMD EPYC, Intel Xeon).", "rev-vdW-DF2 relaxation in VASP, with the learned potential PET-MAD-S choosing the steps, 10 runs (32 to 48 atoms): 329 to 1,682 s each on 16 vCPUs (AMD EPYC, Intel Xeon).", "single points in VASP, in rev-vdW-DF2, optB88-vdW, BEEF-vdW, 3 runs (32 to 48 atoms): 625 to 1,172 s each on 16 vCPUs (AMD EPYC).", "search over packings with the learned potential PET-MAD-S and D3, 6 runs (41 to 47 atoms): 111 to 196 s each on 16 vCPUs (AMD EPYC, Intel Xeon).", "single points in VASP, in rev-vdW-DF2, with spin (47 atoms): 428 s on 16 vCPUs (AMD EPYC)."]}